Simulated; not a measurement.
{"property": "how strain changes a point defect's energies", "host": "α-Al2O3", "formula": "Al2O3", "defect": "N on a site of O paired with Y on a site of Al", "symbol": "N_O–Y_Al", "method": "Plane-wave PAW DFT, in a supercell of 190 sites with one k-point away from Γ, Gaussian smearing of 0.01 eV and no symmetry, at 0 K and without vibrations, dispersion or spin–orbit coupling. Each charge starts from its own lowest site, structure and spin, which a search of many sites, rebonded shapes and random moves had found in r²SCAN and HSE06, without strain and with an older build. HSE06 relaxed the atoms to 0.005 eV/Å without strain, and to 0.01 at each strain of the series. DD-r²SCAN and r²SCAN each moved the atoms again, without strain. Each method has its own lattice and elastic constants, and its cutoff's middle is 510 eV in HSE06, 570 eV in DD-r²SCAN and 570 eV in r²SCAN. DD-r²SCAN is a dielectric-dependent global hybrid on r²SCAN, whose 32.2% of exact exchange is the inverse of r²SCAN's optical permittivity. G₀W₀ gives only the slope of the host's gap, on r²SCAN's orbitals and lattice and among 4×4×4 k-points. Each relaxed cell was searched for lower electronic states, with an open shell's net spin held. A strained one starts from the unstrained structure and magnetic order, so another form may come lower under strain. Dipoles come from the stress less the perfect supercell's, averaged over the defect's own symmetry. Charged formation energies have Kumagai and Oba's correction, with r²SCAN's static permittivity and its slope in the strain. Their dipoles take the band edge's own slope, in place of the program's estimated offset.", "known_error": "Against measurements, and as a share of their mean size, HSE06 missed the volumes of 12 dopants in Si, Ge, GaAs and diamond by 20% on average, the pressure shifts of 16 levels in Si, Ge, GaAs and InP by 19%, and the traceless dipoles of 6 defects in Si and diamond by 26%, with every clear sign right. Most of those levels' shifts are largely the band's own. No other host was checked, and so no oxide or nitride.", "definitions": "Strain and stress are positive in tension. The conventional cell's a lies along x and its b in the plane of x and y, and tensors are listed as xx, yy, zz, yz, xz and xy. The elastic dipole is minus the formation energy's slope in the strain, with the atoms' chemical potentials fixed. The relaxation volume is that energy's slope in the pressure, where 1 Å³ is 6.24 meV/GPa. It's the crystal's change of volume at a fixed number of sites. An atom's listed neighbours are only its nearest, and may leave out bonds that are over about a tenth longer. A charged defect's values depend on where its electrons go, and have the Fermi level tied to the valence band's top unless they name the conduction band. Where a strain splits either edge, dipoles and slopes take its mean, while the series takes the highest valence state and the lowest conduction one. Under biaxial strain the crystal is a film on the named plane with a free face, and under uniaxial stress a bar along the named direction with free sides, both by linear elasticity. Slopes are for the printed orientation under each equivalent plane or direction. The series takes at each sign the one that lowers the energy most, as if the defect could turn. Each charge is oriented and turned by itself, so the difference of two charges' printed slopes needn't be a level's. The values hold only for the printed form and its copies under the host's symmetry. Any form on an unlike site or along an unlike bond wasn't strained, though it can lie close in energy and have slopes of the other sign.", "notes": ["At the charge -1: In the search this pair lay above its separated parts at every Fermi level, so it isn't bound, and would last only while they can't move.", "By the search it can also take the charge +3 and +4, at which it wasn't strained.", "All the methods share a supercell and k-point that needn't have the host's symmetry. Where an unpaired electron has nearly equal orbitals to choose from, that can pick one or turn the dipole."], "host_crystal": {"space_group": "R-3c", "a_b_c_Å": {"HSE06": [4.753, 4.753, 12.98], "DD-r²SCAN": [4.719, 4.719, 12.89], "r²SCAN": [4.759, 4.759, 12.996]}, "volume_per_atom_Å3": {"HSE06": 8.46, "DD-r²SCAN": 8.29, "r²SCAN": 8.5}, "bulk_modulus_GPa": {"HSE06": 258, "DD-r²SCAN": 277, "r²SCAN": 255}, "elastic_constants_in_HSE06_GPa": {"C11": 500, "C12": 166, "C13": 121, "C14": 21, "C24": -21, "C33": 503, "C44": 150, "C56": 21, "C66": 167}, "band_gap_eV": {"HSE06": 8.17, "DD-r²SCAN": 10.51, "r²SCAN": 7.15}, "gap_under_pressure_meV_per_GPa": {"HSE06": 51.3, "DD-r²SCAN": 50.2, "r²SCAN": 49.6, "G₀W₀": 56.8}, "dipole_to_add_per_unit_charge_for_the_conduction_band_in_HSE06_eV": [17.6, 17.6, 5.3, 0.0, 0.0, 0.0]}, "states": [{"charge": 1, "net_spin_μB": 0, "structure_in_HSE06": {"point_group_within_0.1_Å": "1", "in_words": "One Y has 2 O at 2.08 Å, 1 N at 2.19 Å, 3 O at 2.26 to 2.37 Å and 3 Al at 2.83 to 2.97 Å, and lies 0.40 Å from a site of Al, which in the perfect crystal has 6 neighbours at a mean 1.91 Å. One N has 1 O at 1.53 Å, 3 Al at 1.89 to 1.94 Å and 1 Y at 2.19 Å, and lies 0.68 Å from a site of O, which in the perfect crystal has 4 neighbours at a mean 1.91 Å. The host's other largest moves are O by 0.40 Å.", "nearest_atoms_Å": ["N -0.42 0.98 0.25", "Y 0.42 -0.98 -0.25", "O -0.42 2.51 0.20", "Al 0.57 1.60 1.74", "Al 0.51 1.64 -1.31", "Al -2.01 0.32 1.14", "O 2.40 -1.26 0.28", "O -0.55 -2.75 0.27", "O -1.03 -1.16 -1.98", "O 1.24 0.18 -2.02", "O 1.26 -2.42 -1.94", "Al -1.91 -2.56 -1.11", "Al 0.50 -1.16 -3.22"]}, "Bader_charges_and_volumes_in_HSE06": "Y +2.20 e and 11.0 Å³; N -1.37 e and 10.5 Å³; the perfect host's Al +2.59 e and 3.1 Å³; the perfect host's O -1.72 e and 12.0 Å³", "elastic_dipole_eV": {"HSE06": [28.6, 17.4, 28.8, 1.6, 3.5, 0.4], "DD-r²SCAN": [30.5, 18.7, 29.7, 1.5, 3.5, 0.2], "r²SCAN": [28.8, 17.4, 28.7, 1.5, 3.4, 0.2]}, "relaxation_volume_Å3": {"HSE06": 15.6, "DD-r²SCAN": 15.3, "r²SCAN": 15.8}, "relaxation_volume_with_the_Fermi_level_at_the_conduction_band_Å3": {"HSE06": 23.8, "DD-r²SCAN": 23.3, "r²SCAN": 23.7}, "slopes_of_the_formation_energy": {"meV_per_%_of_biaxial_strain": {"(0 0 1)": {"HSE06": -320, "DD-r²SCAN": -348, "r²SCAN": -327}}, "meV_per_%_of_strain_under_uniaxial_stress": {"[1 0 0]": {"HSE06": -182, "DD-r²SCAN": -196, "r²SCAN": -186}, "[0 1 0]": {"HSE06": -79, "DD-r²SCAN": -90, "r²SCAN": -83}, "[1 1 0]": {"HSE06": -76, "DD-r²SCAN": -83, "r²SCAN": -77}}}}, {"charge": 0, "net_spin_μB": 1, "structure_in_HSE06": {"point_group_within_0.04_Å": "1", "in_words": "One Y has 3 O at 2.05 to 2.08 Å, 2 O at 2.25 to 2.28 Å, 1 N at 2.31 Å and 4 Al at 2.90 to 2.95 Å, and lies 0.27 Å from a site of Al, which in the perfect crystal has 6 neighbours at a mean 1.91 Å. One N has 3 Al at 1.88 to 1.99 Å and 1 Y at 2.31 Å, and lies 0.17 Å from a site of O, which in the perfect crystal has 4 neighbours at a mean 1.91 Å. The host's other largest moves are O by 0.34 Å and O by 0.32 Å. The largest moments, in μB, are 0.71 on N.", "nearest_atoms_Å": ["N -0.38 -0.69 0.85", "Y 0.38 0.69 -0.85", "Al -2.09 -0.69 1.62", "Al 0.37 -2.16 -0.12", "Al 0.32 0.73 2.06", "O 1.42 2.35 -1.46", "O 1.23 -1.07 -1.49", "O -1.60 0.80 -1.44", "O 1.89 0.78 0.82", "O -0.47 2.01 0.81", "Al 2.78 2.13 -0.07", "Al -2.10 2.09 -0.07"]}, "Bader_charges_and_volumes_in_HSE06": "Y +2.19 e and 10.8 Å³; N -1.66 e and 13.0 Å³", "elastic_dipole_eV": {"HSE06": [28.1, 28.4, 18.5, 1.7, -1.8, 0.1], "DD-r²SCAN": [30.3, 30.8, 19.2, 1.9, -2.0, 0.1], "r²SCAN": [28.3, 28.5, 17.9, 1.7, -1.7, 0.0]}, "relaxation_volume_Å3": {"HSE06": 15.4, "DD-r²SCAN": 15.4, "r²SCAN": 15.5}, "slopes_of_the_formation_energy": {"meV_per_%_of_biaxial_strain": {"(0 0 1)": {"HSE06": -477, "DD-r²SCAN": -518, "r²SCAN": -484}}, "meV_per_%_of_strain_under_uniaxial_stress": {"[1 0 0]": {"HSE06": -162, "DD-r²SCAN": -176, "r²SCAN": -166}, "[0 1 0]": {"HSE06": -166, "DD-r²SCAN": -181, "r²SCAN": -171}, "[1 1 0]": {"HSE06": -173, "DD-r²SCAN": -191, "r²SCAN": -175}}}}, {"charge": -1, "net_spin_μB": 0, "structure_in_HSE06": {"point_group_within_0.1_Å": "1", "in_words": "One Y has 3 O at 2.06 to 2.11 Å, 1 N at 2.19 Å, 2 O at 2.29 Å and 4 Al at 2.85 to 2.95 Å, and lies 0.26 Å from a site of Al, which in the perfect crystal has 6 neighbours at a mean 1.91 Å. One N has 3 Al at 1.81 to 1.89 Å and 1 Y at 2.19 Å, and lies on a site of O, which in the perfect crystal has 4 neighbours at a mean 1.91 Å. The host's other largest moves are O by 0.35 Å, O by 0.33 Å and O by 0.32 Å.", "nearest_atoms_Å": ["N -0.34 -0.64 0.82", "Y 0.34 0.64 -0.82", "Al -1.99 -0.69 1.57", "Al 0.36 -2.10 -0.01", "Al 0.32 0.65 2.03", "O 1.26 -1.09 -1.47", "O -1.62 0.81 -1.46", "O 1.44 2.33 -1.44", "O 1.93 0.77 0.83", "O -0.46 2.04 0.81", "Al -2.08 2.08 -0.06", "Al 2.78 2.11 -0.06"]}, "Bader_charges_and_volumes_in_HSE06": "Y +2.16 e and 10.8 Å³; N -2.31 e and 13.9 Å³", "elastic_dipole_eV": {"HSE06": [33.7, 33.0, 14.2, 0.5, -0.4, -0.8], "DD-r²SCAN": [36.1, 35.5, 14.9, 0.6, -0.4, -0.8], "r²SCAN": [33.8, 33.2, 13.5, 0.6, -0.3, -0.8]}, "relaxation_volume_Å3": {"HSE06": 16.5, "DD-r²SCAN": 16.4, "r²SCAN": 16.6}, "relaxation_volume_with_the_Fermi_level_at_the_conduction_band_Å3": {"HSE06": 8.3, "DD-r²SCAN": 8.4, "r²SCAN": 8.6}, "slopes_of_the_formation_energy": {"meV_per_%_of_biaxial_strain": {"(0 0 1)": {"HSE06": -599, "DD-r²SCAN": -644, "r²SCAN": -605}}, "meV_per_%_of_strain_under_uniaxial_stress": {"[1 0 0]": {"HSE06": -213, "DD-r²SCAN": -230, "r²SCAN": -216}, "[0 1 0]": {"HSE06": -216, "DD-r²SCAN": -234, "r²SCAN": -221}, "[1 1 0]": {"HSE06": -201, "DD-r²SCAN": -217, "r²SCAN": -204}}}}], "levels": [{"transition": "(+1/0)", "notes": ["These charges' lowest forms are different centres, on unlike sites, along unlike axes or with their parts exchanged. So this level and its shifts hold only if the defect can move from one to the other."], "above_the_valence_band_eV": {"HSE06": 1.8, "DD-r²SCAN": 2.59, "r²SCAN": 0.84}, "growth_of_its_distance_from_the_valence_band_meV_per_GPa": {"HSE06": -1, "DD-r²SCAN": 0, "r²SCAN": -2}, "growth_of_its_distance_from_the_conduction_band_meV_per_GPa": {"HSE06": 52, "DD-r²SCAN": 50, "r²SCAN": 51}}, {"transition": "(0/-1)", "above_the_valence_band_eV": {"HSE06": 3.28, "DD-r²SCAN": 4.52, "r²SCAN": 2.56}, "growth_of_its_distance_from_the_valence_band_meV_per_GPa": {"HSE06": 7, "DD-r²SCAN": 7, "r²SCAN": 7}, "growth_of_its_distance_from_the_conduction_band_meV_per_GPa": {"HSE06": 44, "DD-r²SCAN": 44, "r²SCAN": 43}}], "agreement_of_the_methods": "Each of the defect's volumes and slopes has 3 methods. Of the 20 that aren't close to zero, they agree on every sign, and their range is a median 7% of the largest size. They agree on the order of the charges' volumes.", "series_in_HSE06": {"hydrostatic_pressure": {"volume_change_%": [-1.5, 0.0, 1.5], "pressure_GPa": [3.99, 0.0, -3.74], "band_gap_eV": [8.369, 8.17, 7.973], "charge_+1": {"change_in_formation_energy_meV": [377, 0, -374], "the_same_at_the_conduction_band_meV": [576, 0, -571], "mean_distance_from_Y_to_its_4_nearest_O_Å": [2.163, 2.17, 2.177], "mean_distance_from_N_to_its_1_nearest_O_Å": [1.525, 1.526, 1.528]}, "charge_0": {"change_in_formation_energy_meV": [376, 0, -368], "mean_distance_from_Y_to_its_5_nearest_O_Å": [2.137, 2.144, 2.152], "mean_distance_from_N_to_its_3_nearest_Al_Å": [1.916, 1.927, 1.937]}, "charge_-1": {"change_in_formation_energy_meV": [403, 0, -396], "mean_distance_from_Y_to_its_5_nearest_O_Å": [2.159, 2.167, 2.175], "mean_distance_from_N_to_its_3_nearest_Al_Å": [1.83, 1.838, 1.845]}, "(+1/0)_between_different_centres_above_the_valence_band_eV": [1.8, 1.801, 1.808], "(0/-1)_above_the_valence_band_eV": [3.309, 3.282, 3.254]}, "biaxial_strain_on_(0 0 1)": {"strain_%": [-2.0, -1.0, 0.0, 1.0, 2.0], "stress_GPa": [-13.01, -6.29, 0.0, 5.88, 11.37], "volume_change_per_unit_strain": 1.52, "band_gap_eV": [8.594, 8.408, 8.17, 7.843, 7.519], "rise_of_the_valence_top_beyond_its_mean_slope_meV": [222, 88, 0, -2, -6], "charge_+1": {"change_in_formation_energy_meV": [863, 408, 0, -323, -650], "the_same_at_the_conduction_band_meV": [1287, 646, 0, -650, -1301], "mean_distance_from_Y_to_its_4_nearest_O_Å": [2.147, 2.159, 2.17, 2.182, 2.194], "mean_distance_from_N_to_its_1_nearest_O_Å": [1.521, 1.524, 1.526, 1.529, 1.531]}, "charge_0": {"change_in_formation_energy_meV": [973, 482, 0, -472, -933], "mean_distance_from_Y_to_its_5_nearest_O_Å": [2.12, 2.132, 2.144, 2.157, 2.17], "mean_distance_from_N_to_its_3_nearest_Al_Å": [1.907, 1.917, 1.927, 1.937, 1.947]}, "charge_-1": {"change_in_formation_energy_meV": [1006, 519, 0, -590, -1163], "mean_distance_from_Y_to_its_5_nearest_O_Å": [2.142, 2.154, 2.167, 2.179, 2.192], "mean_distance_from_N_to_its_3_nearest_Al_Å": [1.822, 1.83, 1.838, 1.845, 1.853]}, "(+1/0)_between_different_centres_above_the_valence_band_eV": [1.911, 1.875, 1.801, 1.653, 1.519], "(0/-1)_above_the_valence_band_eV": [3.315, 3.319, 3.282, 3.163, 3.052]}, "uniaxial_stress_along_[1 0 0]_unless_another_is_named": {"strain_%": [-1.0, 0.0, 1.0], "stress_GPa": [-4.3, 0.0, 4.23], "volume_change_per_unit_strain": 0.53, "band_gap_eV": [8.242, 8.17, 8.053], "rise_of_the_valence_top_beyond_its_mean_slope_meV": [40, 0, 0], "charge_+1": {"direction": ["[1 1 0]", null, "[1 0 0]"], "change_in_formation_energy_meV": [110, 0, -182], "the_same_at_the_conduction_band_meV": [182, 0, -299], "mean_distance_from_Y_to_its_4_nearest_O_Å": [2.167, 2.17, 2.177], "mean_distance_from_N_to_its_1_nearest_O_Å": [1.527, 1.526, 1.527]}, "charge_0": {"direction": ["[1 0 0]", null, "[1 1 0]"], "change_in_formation_energy_meV": [160, 0, -175], "mean_distance_from_Y_to_its_5_nearest_O_Å": [2.141, 2.144, 2.148], "mean_distance_from_N_to_its_3_nearest_Al_Å": [1.925, 1.927, 1.93]}, "charge_-1": {"direction": ["[1 1 0]", null, "[0 1 0]"], "change_in_formation_energy_meV": [160, 0, -217], "mean_distance_from_Y_to_its_5_nearest_O_Å": [2.164, 2.167, 2.174], "mean_distance_from_N_to_its_3_nearest_Al_Å": [1.835, 1.838, 1.842]}, "(+1/0)_between_different_centres_above_the_valence_band_eV": [1.852, 1.801, 1.809], "(0/-1)_above_the_valence_band_eV": [3.282, 3.282, 3.24]}}, "run_times": ["HSE06 relaxation and search for lower states of the perfect supercell, in the DFT code (190 atoms): 35 s on one H200.", "HSE06 relaxation and search for lower states, in the DFT code, 3 runs (190 atoms): 27 to 32 s each on one H100.", "HSE06 relaxations and searches for lower states under strain of the perfect supercell, in the DFT code (190 atoms): 43 s on one H100.", "HSE06 relaxations and searches for lower states under strain of the perfect supercell, in the DFT code, 4 runs (190 atoms): 38 to 74 s each on one H200.", "HSE06 relaxations and searches for lower states under strain, in the DFT code, 3 runs (190 atoms): 153 to 201 s each on one H100.", "DD-r²SCAN relaxation and search for lower states of the perfect supercell, in the DFT code (190 atoms): 36 s on one H200.", "DD-r²SCAN relaxation and search for lower states, in the DFT code, 3 runs (190 atoms): 37 to 41 s each on one H100.", "r²SCAN relaxation and search for lower states of the perfect supercell, in the DFT code (190 atoms): 118 s on 8 vCPUs (AMD EPYC).", "r²SCAN relaxation and search for lower states, in the DFT code, 3 runs (190 atoms): 211 to 246 s each on 8 vCPUs (AMD EPYC 9755)."]}